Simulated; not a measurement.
{"film": "amorphous Ga–Zn oxide (Ga:Zn = 5:1)", "defect": "one H in an oxygen vacancy", "series": "Single H atoms in oxygen vacancies in amorphous Ga–Zn oxide (Ga:Zn = 5:1), from site to site", "method": "Plane-wave PAW DFT in our DFT code, at the one k-point (¼, ¼, ¼) and at the film's own fixed lattice. r²SCAN found the structures, with the middle of a smooth cutoff at 330 eV in the searches and then at 540 eV. HSE06, DD-PBE0 and HISS are single points at those structures, at 510 eV. DD-PBE0 has 1/ε∞ = 0.309 of exact exchange, by the film's calculated ε∞, and HISS is a double range-separated hybrid. An even number of electrons was relaxed without spin, and then tested for a lower magnetic state in r²SCAN, but in the hybrids only at saddles with a narrow gap. \"HSE06, relaxed\" is no single point, but has each structure converged again in HSE06. At each charge DFT relaxed starting structures about the site, and for a full shell that stayed there a learned potential proposed more. The lowest form at the site was taken, which needn't be the lowest in the cell. Where hops were searched, it then settled, step by step, into any lower minimum that it reaches with its electrons kept, either over less than 0.2 eV or, if that minimum is no hop away, by a way no higher than its lowest hop. Values are for the settled form unless they say otherwise. Only forms with the H on metal were searched, and a hydroxyl beside trapped electrons may lie lower. Further electrons count as the defect's if a metal within 4.2 Å of the H has a good share of them, so their trap may be a new bond beside it. Some starts at −1 moved metals or an O by 1 to 3 Å to make room for one, and how fast such a form arises is unknown. The learned potential followed up only the first round of those starts, and only where that gave a new or lower form. A hop moves an O or H by over 1.5 Å to another site, or changes what an H is bonded to. It keeps any trapped electrons at every minimum and saddle on its way, and in r²SCAN has a barrier back of at least 0.15 eV. Its barrier is r²SCAN's highest saddle over the start, with no zero-point energy or correction for images. Where it has several, those within 0.1 eV of that one were tested too, and some lower ones, as where its prefactor is large. Its rate adds the waiting time over any of them that lengthens the wait by a quarter or more in some method. An untested one may still be the slowest. A rate is along that one way, and counts no time in any minimum but the start. A hop's end may fall further. A single hop may be undone, so these aren't the activation energies of diffusion. Climbing-image nudged elastic bands (NEBs) ran towards the likeliest neighbouring minima. A saddle was sought at each hump, and any that converged was relaxed down both sides, until saddles, or NEBs with no hump, joined the two ends, or a few rounds had run. The lowest hops found are given, with each sort of end in turn. Rates are from harmonic transition-state theory with quantum modes and no thermal expansion, times Skodje and Truhlar's tunnelling factor for a parabolic barrier. A prefactor is one saddle's rate divided by exp(−barrier/kT), so it includes the zero-point energy, which the barrier leaves out. Every method's rate has r²SCAN's prefactor, in which any other mode within 15 cm⁻¹ of zero counts as 15. The modes are the whole cell's, at the lower cutoff. Structures and charges are r²SCAN's. In, Ga and Zn count as bonded to O within 2.65, 2.35 and 2.5 Å, and to H within 2.45, 2.2 and 2.25. A bond to O is broken or made if it passes that by 0.15 Å on both sides. Coordinates are in Å from the O, the vacant site, the H or the middle of two H.", "film's_making": "The film is modelled by 8 cubic, periodic and stoichiometric cells of 174 atoms, with no surface and no hydrogen of their own. A learned potential cooled each from a melt, at 10 K/ps from 1,900 to 700 K, at no pressure. r²SCAN relaxed the cells to zero pressure, though a cube keeps a shear stress of about 1 GPa, and aged them: it put a vacancy (neutral, and +2) or a proton at each O, or a hydride beside each metal atom, relaxed, undid that and relaxed again, and kept any form that was over 0.04 eV lower with no O–O or metal–metal bond. A wider search can still find lower ones. A sputtered or ALD film isn't made so, and its structure may differ.", "known_errors": "At 34 sites r²SCAN's search was repeated with twice the effort and another seed. Of their 50 lowest barriers, 37 stayed within 0.05 eV. The rest moved by a median of 24%, and three several-fold, mostly as the defect began in another form. At the full cutoff and with opposite finite differences, 12 hops' r²SCAN prefactors moved by 0.08 of a decade (root mean square; 20%), but the harmonic approximation itself wasn't tested. Converged again in cells eight times as large, in r²SCAN at the lower cutoff, 61 barriers moved by 0.10 eV (root mean square; 12% of their mean), and most where the defect rearranges the film widely. Nine more had saddles whose filled level lay over r²SCAN's conduction edge or within 0.3 eV of it, and at least four of those ionised. Even with their electrons kept at the defect, the nine fell by 25% on average (17% in HSE06 at those structures), and two by over 75%. At the same structures, 31 r²SCAN barriers differed in VASP by 0.05 eV (root mean square; 6%). Against the RPA at the same structures, 36 barriers of defects with H were on average 12% lower in r²SCAN, and 7 to 8% in HSE06 and DD-PBE0, while HISS's scattered by 12%. For 24 of bare vacancies, the root mean square difference was 5% in HSE06 and DD-PBE0, 10% in r²SCAN and 14% in HISS.", "lab_check": "We found no measured barrier or rate that is known to be this defect's, so these values are unchecked. Models of films' anneals and transistors' drift that were built on like calculations have missed their tests against measurements.", "cell": {"atoms": "Ga60 Zn12 O102", "side_Å": 12.83, "film's_density_g/cm³": 5.2}, "site": "cell 5, site 72 (Ga3), an O that was chosen at random, apart from its cell's others", "charges": [{"charge": "+1", "start": {"vacant_O_site_in_the_perfect_film": {"its_metals_(and_how_many_O_each_has)": "Ga at 1.84 Å (4 O), Ga at 1.88 Å (4 O), Ga at 1.90 Å (4 O)", "Bader_charge_e": -1.31, "electron's_potential_energy_over_the_mean_at_O_eV": -0.39}, "hydrogen_is": "H on metal", "hydrogen": [{"nearest_O_Å": 2.469, "its_metals": "Ga at 1.55 Å (3 O)", "Bader_charge_e": -0.36}]}, "search": "51 relaxations at neighbouring places, 38 NEBs and 48 saddles", "hops": [{"hop": "from H on metal to a hydroxyl", "saddles_on_the_way": 1, "H_moves_Å": [2.41], "film's_change": {"furthest_move": "Ga by 0.53 Å", "move_over_0.5_Å": "1 Ga"}, "saddle": {"its_unstable_mode_moves_most": "H", "hydrogen": [{"nearest_O_Å": 1.283, "next_O_Å": 2.74, "between_those_O_Å": 3.29, "nearest_O's_metals": "Ga at 1.84 Å (4 O), Ga at 1.85 Å (4 O)", "Bader_charge_e": 0.16}], "atoms_within_3.5_Å_of_the_moving_H_xyz": "H 0.00 0.00 0.00; O -0.50 -0.46 -1.09; Ga 1.38 0.81 0.73; Ga -0.50 1.25 -1.79; O 2.64 0.38 -0.61; Ga -0.82 -1.94 -2.12; O 2.33 0.15 2.18; O 1.03 1.61 -2.77; O 1.82 2.74 0.94", "imaginary_wavenumber_cm⁻¹": 1175}, "end": {"hydrogen_is": "a hydroxyl", "hydrogen": [{"nearest_O_Å": 0.969, "next_O_Å": 2.43, "between_those_O_Å": 3.3, "nearest_O's_metals": "Ga at 1.83 Å (4 O), Ga at 2.09 Å (4 O)", "Bader_charge_e": 0.6}], "trapped_electrons": {"of_the_highest_filled_level": "Ga with 3 O has 24% (and gains 0.70 e), Ga with 4 O has 19% (and gains 0.48 e)", "closest_of_those_metals": "Ga–Ga at 2.54 Å, against 2.99 in the perfect film"}}, "end_over_the_start_eV": {"r²SCAN": -0.13, "HSE06": -0.17, "DD-PBE0": -0.12, "HISS": -0.01, "HSE06, relaxed": -0.17}, "barrier_eV": {"r²SCAN": 0.94, "HSE06": 0.97, "DD-PBE0": 1.04, "HISS": 1.16, "HSE06, relaxed": 0.97}, "barrier's_range_across_methods": {"eV": 0.23, "percent_of_their_mean": 22}, "zero-point_change_eV": -0.09, "rates": {"100 °C": {"prefactor_THz": 360.0, "log10_of_the_rate_per_second": {"r²SCAN": 1.9, "HSE06": 1.4, "DD-PBE0": 0.5, "HISS": -1.1, "HSE06, relaxed": 1.4}, "range_in_decades": 3.1, "H's_rate_over_D's": 3.8}, "250 °C": {"prefactor_THz": 120.0, "log10_of_the_rate_per_second": {"r²SCAN": 5.1, "HSE06": 4.7, "DD-PBE0": 4.0, "HISS": 2.9, "HSE06, relaxed": 4.7}, "range_in_decades": 2.2, "H's_rate_over_D's": 2.3}, "400 °C": {"prefactor_THz": 75.0, "log10_of_the_rate_per_second": {"r²SCAN": 6.9, "HSE06": 6.6, "DD-PBE0": 6.1, "HISS": 5.2, "HSE06, relaxed": 6.6}, "range_in_decades": 1.7, "H's_rate_over_D's": 1.9}}}, {"hop": "H moves among the metals, but ends on the same ones", "saddles_on_the_way": 2, "H_moves_Å": [3.31], "film's_change": {"furthest_move": "Ga by 1.57 Å", "move_over_0.5_Å": "1 Ga and 1 O", "bonds_broken": "2 Ga–O", "bonds_made": "1 Ga–O"}, "saddle": {"its_unstable_mode_moves_most": "H", "hydrogen": [{"nearest_O_Å": 2.348, "its_metals": "Ga at 1.51 Å (2 O)", "Bader_charge_e": -0.28}], "atoms_within_3.5_Å_of_the_moving_H_xyz": "H 0.00 0.00 0.00; Ga 1.17 0.86 -0.40; O -0.48 0.87 -2.13; O 0.12 -0.78 2.25; Ga -1.71 -0.69 1.87; O 2.08 1.16 1.19; O -2.19 -1.58 0.34; O 0.94 -2.64 0.21; Ga 1.04 0.75 2.67; O 2.35 1.35 -1.65; Zn -0.89 -3.02 0.51; O -2.48 0.95 1.79; Ga -1.00 -0.64 -3.01; Ga 1.34 -2.44 2.08", "imaginary_wavenumber_cm⁻¹": 173}, "end": {"hydrogen_is": "H on metal", "hydrogen": [{"nearest_O_Å": 2.207, "its_metals": "Ga at 1.53 Å (3 O)", "Bader_charge_e": -0.34}]}, "end_over_the_start_eV": {"r²SCAN": 0.9, "HSE06": 0.95, "DD-PBE0": 1.02, "HISS": 1.11, "HSE06, relaxed": 0.95}, "barrier_eV": {"r²SCAN": 1.17, "HSE06": 1.19, "DD-PBE0": 1.23, "HISS": 1.29, "HSE06, relaxed": 1.19}, "barrier's_range_across_methods": {"eV": 0.12, "percent_of_their_mean": 10}, "zero-point_change_eV": -0.03, "rates": {"100 °C": {"prefactor_THz": 30.0, "log10_of_the_rate_per_second": {"r²SCAN": -2.3, "HSE06": -2.6, "DD-PBE0": -3.1, "HISS": -4.0, "HSE06, relaxed": -2.6}, "range_in_decades": 1.7, "H's_rate_over_D's": 1.1}, "250 °C": {"prefactor_THz": 29.0, "log10_of_the_rate_per_second": {"r²SCAN": 2.2, "HSE06": 2.0, "DD-PBE0": 1.6, "HISS": 1.0, "HSE06, relaxed": 2.0}, "range_in_decades": 1.2, "H's_rate_over_D's": 1.1}, "400 °C": {"prefactor_THz": 28.0, "log10_of_the_rate_per_second": {"r²SCAN": 4.7, "HSE06": 4.5, "DD-PBE0": 4.2, "HISS": 3.8, "HSE06, relaxed": 4.6}, "range_in_decades": 0.9, "H's_rate_over_D's": 1.1}}}, {"hop": "from H on metal to a hydroxyl", "saddles_on_the_way": 3, "H_moves_Å": [2.71], "film's_change": {"furthest_move": "O by 1.37 Å", "move_over_0.5_Å": "2 O, 1 Zn and 2 Ga", "bonds_broken": "3 Ga–O and 1 Zn–O", "bonds_made": "1 Ga–O and 2 Zn–O"}, "saddle": {"its_unstable_mode_moves_most": "H", "hydrogen": [{"nearest_O_Å": 1.38, "next_O_Å": 2.72, "between_those_O_Å": 3.4, "nearest_O's_metals": "Ga at 1.82 Å (5 O), Ga at 1.85 Å (4 O)", "its_metals": "Ga at 1.81 Å (3 O), Ga at 2.14 Å (4 O)", "Bader_charge_e": -0.02}], "atoms_within_3.5_Å_of_the_moving_H_xyz": "H 0.00 0.00 0.00; O 0.82 1.00 0.50; Ga 0.38 -1.77 0.14; Ga -1.20 -0.71 -1.62; Ga 0.10 1.99 1.84; O -1.84 1.19 -1.62; O 1.85 -1.80 -0.94; O 1.24 -1.95 1.77; O 0.18 -0.38 -2.88; Ga 2.63 1.28 0.27; Ga 1.88 -0.53 -2.23; O -0.98 -2.60 -1.05; O -1.80 2.23 1.04; O 2.56 1.05 -1.62; Ga -2.96 1.43 -0.13", "imaginary_wavenumber_cm⁻¹": 1228}, "end": {"hydrogen_is": "a hydroxyl", "hydrogen": [{"nearest_O_Å": 0.968, "next_O_Å": 2.52, "between_those_O_Å": 2.68, "nearest_O's_metals": "Ga at 1.89 Å (5 O), Ga at 1.92 Å (4 O)", "Bader_charge_e": 0.6}], "trapped_electrons": {"of_the_highest_filled_level": "Ga with 3 O has 28% (and gains 0.83 e), Ga with 4 O has 14% (and gains 0.34 e)", "closest_of_those_metals": "Ga–Ga at 2.47 Å, against 2.99 in the perfect film"}}, "end_over_the_start_eV": {"r²SCAN": 0.88, "HSE06": 0.9, "DD-PBE0": 1.02, "HISS": 1.2, "HSE06, relaxed": 0.9}, "barrier_eV": {"r²SCAN": 1.47, "HSE06": 1.53, "DD-PBE0": 1.67, "HISS": 1.89, "HSE06, relaxed": 1.53}, "barrier's_range_across_methods": {"eV": 0.42, "percent_of_their_mean": 26}, "zero-point_change_eV": -0.15, "rates": {"100 °C": {"prefactor_THz": 14000.0, "log10_of_the_rate_per_second": {"r²SCAN": -3.6, "HSE06": -4.6, "DD-PBE0": -6.5, "HISS": -9.4, "HSE06, relaxed": -4.6}, "range_in_decades": 5.7, "H's_rate_over_D's": 3.8}, "250 °C": {"prefactor_THz": 3300.0, "log10_of_the_rate_per_second": {"r²SCAN": 1.4, "HSE06": 0.7, "DD-PBE0": -0.6, "HISS": -2.7, "HSE06, relaxed": 0.7}, "range_in_decades": 4.1, "H's_rate_over_D's": 2.3}, "400 °C": {"prefactor_THz": 1800.0, "log10_of_the_rate_per_second": {"r²SCAN": 4.3, "HSE06": 3.8, "DD-PBE0": 2.7, "HISS": 1.1, "HSE06, relaxed": 3.8}, "range_in_decades": 3.2, "H's_rate_over_D's": 1.9}}, "notes": ["Its prefactor is unusually large, as the modes are much softer at the saddle. The harmonic rate may be too high, or another of its saddles may limit it."]}]}], "note_on_the_runs": "A run of rough relaxations has up to four, with the time of all and the steps of the longest.", "run_times": ["rough r²SCAN relaxations of a search, in our DFT code, 18 runs (174 atoms): 561 to 3,384 s each on 4 vCPUs (AMD EPYC, Intel Xeon).", "rough r²SCAN bands, with their saddles and descents, in our DFT code, 19 runs (174 atoms): 432 to 10,314 s each on 4 vCPUs (AMD EPYC, Intel Xeon).", "rough r²SCAN bands, with their saddles and descents, in our DFT code, 19 runs (174 atoms): 269 to 2,797 s each on 8 vCPUs (AMD EPYC, AMD EPYC 9755, Intel Xeon).", "r²SCAN saddle search and single point, in our DFT code, 3 runs (174 atoms): 13 to 22 s each on one H100.", "single points in HSE06, DD-PBE0, HISS, with the search for lower states, in our DFT code, 6 runs (174 atoms): 37 to 55 s each on one H100.", "HSE06 saddle search and single point, in our DFT code, 3 runs (174 atoms): 28 to 30 s each on one H100.", "r²SCAN relaxation and single point, in our DFT code, 3 runs (174 atoms): 13 to 19 s each on one H100.", "HSE06 relaxation and single point, in our DFT code, 3 runs (174 atoms): 22 to 25 s each on one H100.", "the whole cell's rough r²SCAN force constants, by finite differences, in our DFT code, 4 runs (174 atoms): 173 to 188 s each on one H100."]}